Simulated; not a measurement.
{"property": "how strain changes a point defect's energies", "host": "β-Si3N4", "formula": "Si3N4", "defect": "B on a site of Si paired with P on a site of Si", "symbol": "B_Si–P_Si", "method": "Plane-wave PAW DFT, in a supercell of 168 sites with one k-point away from Γ, Gaussian smearing of 0.01 eV and no symmetry, at 0 K and without vibrations, dispersion or spin–orbit coupling. Each charge starts from its own lowest site, structure and spin, which a search of many sites, rebonded shapes and random moves had found in r²SCAN and HSE06, without strain and with an older build. HSE06 relaxed the atoms to 0.005 eV/Å without strain, and to 0.01 at each strain of the series. DD-r²SCAN and r²SCAN each moved the atoms again, without strain. Each method has its own lattice and elastic constants, and its cutoff's middle is 510 eV in HSE06, 570 eV in DD-r²SCAN and 570 eV in r²SCAN. DD-r²SCAN is a dielectric-dependent global hybrid on r²SCAN, whose 24.8% of exact exchange is the inverse of r²SCAN's optical permittivity. Each relaxed cell was searched for lower electronic states, with an open shell's net spin held. A strained one starts from the unstrained structure and magnetic order, so another form may come lower under strain. Dipoles come from the stress less the perfect supercell's, averaged over the defect's own symmetry. Charged formation energies have Kumagai and Oba's correction, with r²SCAN's static permittivity and its slope in the strain. Their dipoles take the band edge's own slope, in place of the program's estimated offset.", "known_error": "Against measurements, and as a share of their mean size, HSE06 missed the volumes of 12 dopants in Si, Ge, GaAs and diamond by 20% on average, the pressure shifts of 16 levels in Si, Ge, GaAs and InP by 19%, and the traceless dipoles of 6 defects in Si and diamond by 26%, with every clear sign right. Most of those levels' shifts are largely the band's own. No other host was checked, and so no oxide or nitride.", "definitions": "Strain and stress are positive in tension. The conventional cell's a lies along x and its b in the plane of x and y, and tensors are listed as xx, yy, zz, yz, xz and xy. The elastic dipole is minus the formation energy's slope in the strain, with the atoms' chemical potentials fixed. The relaxation volume is that energy's slope in the pressure, where 1 Å³ is 6.24 meV/GPa. It's the crystal's change of volume at a fixed number of sites. An atom's listed neighbours are only its nearest, and may leave out bonds that are over about a tenth longer. A charged defect's values depend on where its electrons go, and have the Fermi level tied to the valence band's top unless they name the conduction band. Where a strain splits either edge, dipoles and slopes take its mean, while the series takes the highest valence state and the lowest conduction one. Under biaxial strain the crystal is a film on the named plane with a free face, and under uniaxial stress a bar along the named direction with free sides, both by linear elasticity. Slopes are for the printed orientation under each equivalent plane or direction. The series takes at each sign the one that lowers the energy most, as if the defect could turn. Each charge is oriented and turned by itself, so the difference of two charges' printed slopes needn't be a level's. The values hold only for the printed form and its copies under the host's symmetry. Any form on an unlike site or along an unlike bond wasn't strained, though it can lie close in energy and have slopes of the other sign.", "notes": ["At the charge -2: In the search this pair lay above its separated parts at every Fermi level, so it isn't bound, and would last only while they can't move.", "By the search it can also take the charge -4, at which it wasn't strained.", "All the methods share a supercell and k-point that needn't have the host's symmetry. Where an unpaired electron has nearly equal orbitals to choose from, that can pick one or turn the dipole.", "At a biaxial strain of +2% in HSE06, the charge +1 may have changed its form, as an atom moved 0.48 Å."], "host_crystal": {"space_group": "P6_3/m", "a_b_c_Å": {"HSE06": [7.598, 7.598, 2.903], "DD-r²SCAN": [7.566, 7.566, 2.892], "r²SCAN": [7.605, 7.605, 2.906]}, "volume_per_atom_Å3": {"HSE06": 10.36, "DD-r²SCAN": 10.24, "r²SCAN": 10.4}, "bulk_modulus_GPa": {"HSE06": 257, "DD-r²SCAN": 269, "r²SCAN": 254}, "elastic_constants_in_HSE06_GPa": {"C11": 439, "C12": 199, "C13": 116, "C33": 571, "C44": 109, "C66": 120}, "band_gap_eV": {"HSE06": 5.78, "DD-r²SCAN": 7.01, "r²SCAN": 4.99}, "gap_under_pressure_meV_per_GPa": {"HSE06": 13.8, "DD-r²SCAN": 14.1, "r²SCAN": 14.4}, "dipole_to_add_per_unit_charge_for_the_conduction_band_in_HSE06_eV": [-4.3, -4.3, 21.1, 0.0, 0.0, 0.0]}, "states": [{"charge": 1, "net_spin_μB": 1, "structure_in_HSE06": {"point_group_within_0.04_Å": "1", "in_words": "One P has 4 N at 1.65 to 1.67 Å, and lies on a site of Si, which in the perfect crystal has 4 neighbours at a mean 1.73 Å. One B has 4 N at 1.56 to 1.71 Å, and lies on a site of Si, which in the perfect crystal has 4 neighbours at a mean 1.73 Å. The largest moments, in μB, are 0.63 on N.", "nearest_atoms_Å": ["B 0.05 -1.28 0.72", "P -0.05 1.28 -0.72", "N -1.17 -2.26 0.69", "N 0.11 -0.44 2.03", "N -0.86 1.78 0.63", "N 0.11 -0.36 -0.65", "N 1.46 1.97 -0.75", "N -0.85 1.74 -2.11", "N 1.44 -2.27 0.68"]}, "Bader_charges_and_volumes_in_HSE06": "P +3.58 e and 3.6 Å³; B +2.25 e and 1.8 Å³; the perfect host's N -2.39 e and 15.7 Å³; the perfect host's Si +3.19 e and 3.2 Å³", "elastic_dipole_eV": {"HSE06": [-12.5, -13.3, -22.1, 0.0, 0.3, 0.5], "DD-r²SCAN": [-12.5, -13.3, -22.1, 0.0, 0.3, 0.3], "r²SCAN": [-12.7, -13.3, -21.3, -0.1, 0.2, 0.6]}, "relaxation_volume_Å3": {"HSE06": -9.8, "DD-r²SCAN": -9.4, "r²SCAN": -9.8}, "relaxation_volume_with_the_Fermi_level_at_the_conduction_band_Å3": {"HSE06": -7.6, "DD-r²SCAN": -7.1, "r²SCAN": -7.5}, "slopes_of_the_formation_energy": {"meV_per_%_of_biaxial_strain": {"(0 0 1)": {"HSE06": 169, "DD-r²SCAN": 169, "r²SCAN": 176}}, "meV_per_%_of_strain_under_uniaxial_stress": {"[1 0 0]": {"HSE06": 43, "DD-r²SCAN": 42, "r²SCAN": 46}, "[1 1 0]": {"HSE06": 46, "DD-r²SCAN": 48, "r²SCAN": 45}, "[0 1 0]": {"HSE06": 57, "DD-r²SCAN": 56, "r²SCAN": 61}}}}, {"charge": 0, "net_spin_μB": 0, "structure_in_HSE06": {"point_group_within_0.1_Å": "1", "in_words": "One P has 4 N at 1.63 to 1.68 Å, and lies on a site of Si, which in the perfect crystal has 4 neighbours at a mean 1.73 Å. One B has 4 N at 1.56 to 1.74 Å, and lies on a site of Si, which in the perfect crystal has 4 neighbours at a mean 1.73 Å.", "nearest_atoms_Å": ["P 0.00 0.03 -1.43", "B 0.00 -0.03 1.43", "N 1.28 -0.93 1.39", "N -1.30 -0.93 1.41", "N -0.01 0.91 2.73", "N -0.03 0.90 -0.04", "N 1.32 -0.96 -1.50", "N -1.34 -0.95 -1.49", "N -0.02 0.94 -2.85"]}, "Bader_charges_and_volumes_in_HSE06": "P +3.58 e and 3.6 Å³; B +2.25 e and 1.8 Å³", "elastic_dipole_eV": {"HSE06": [-15.8, -16.8, -17.3, -0.5, 0.1, 0.6], "DD-r²SCAN": [-16.1, -17.0, -17.4, -0.5, 0.1, 0.5], "r²SCAN": [-15.3, -16.1, -16.3, -0.5, 0.1, 0.5]}, "relaxation_volume_Å3": {"HSE06": -10.4, "DD-r²SCAN": -10.0, "r²SCAN": -10.1}, "slopes_of_the_formation_energy": {"meV_per_%_of_biaxial_strain": {"(0 0 1)": {"HSE06": 256, "DD-r²SCAN": 261, "r²SCAN": 250}}, "meV_per_%_of_strain_under_uniaxial_stress": {"[1 0 0]": {"HSE06": 67, "DD-r²SCAN": 69, "r²SCAN": 66}, "[1 1 0]": {"HSE06": 70, "DD-r²SCAN": 72, "r²SCAN": 69}, "[0 1 0]": {"HSE06": 84, "DD-r²SCAN": 85, "r²SCAN": 81}}}}, {"charge": -2, "net_spin_μB": 0, "structure_in_HSE06": {"point_group_within_0.1_Å": "1", "in_words": "One B has 4 N at 1.57 to 1.62 Å, and lies on a site of Si, which in the perfect crystal has 4 neighbours at a mean 1.73 Å. One P lies between the sites, with 3 N at 1.70 to 1.81 Å. A site of Si, which in the perfect crystal has 4 neighbours at a mean 1.73 Å, is empty, with 4 N at 1.71 to 1.86 Å from its middle.", "nearest_atoms_Å": ["P -0.11 0.92 0.45", "B -1.08 -1.24 -0.95", "N -1.23 -2.81 -0.94", "N -0.29 -0.76 -2.27", "N -0.31 -0.77 0.39", "N -2.55 -0.57 -0.95", "N 0.92 1.30 1.88", "N 0.95 1.32 -0.90", "N 2.64 -0.77 0.52"]}, "Bader_charges_and_volumes_in_HSE06": "B +2.25 e and 1.7 Å³; P +2.05 e and 12.0 Å³", "elastic_dipole_eV": {"HSE06": [-5.5, -2.5, -15.8, 0.0, 0.2, -1.3], "DD-r²SCAN": [-5.6, -2.0, -16.4, 0.0, 0.2, -1.1], "r²SCAN": [-5.0, -1.4, -15.3, 0.0, 0.3, -1.1]}, "relaxation_volume_Å3": {"HSE06": -4.8, "DD-r²SCAN": -4.6, "r²SCAN": -4.4}, "relaxation_volume_with_the_Fermi_level_at_the_conduction_band_Å3": {"HSE06": -9.2, "DD-r²SCAN": -9.1, "r²SCAN": -9.0}, "slopes_of_the_formation_energy": {"meV_per_%_of_biaxial_strain": {"(0 0 1)": {"HSE06": 16, "DD-r²SCAN": 11, "r²SCAN": 4}}, "meV_per_%_of_strain_under_uniaxial_stress": {"[1 0 0]": {"HSE06": 26, "DD-r²SCAN": 29, "r²SCAN": 27}, "[1 1 0]": {"HSE06": 9, "DD-r²SCAN": 3, "r²SCAN": 2}, "[0 1 0]": {"HSE06": -22, "DD-r²SCAN": -23, "r²SCAN": -25}}}}], "levels": [{"transition": "(+1/0)", "notes": ["These charges' lowest forms are different centres, on unlike sites, along unlike axes or with their parts exchanged. So this level and its shifts hold only if the defect can move from one to the other.", "In r²SCAN it lies outside the gap."], "above_the_valence_band_eV": {"HSE06": 0.3, "DD-r²SCAN": 0.87, "r²SCAN": -0.14}, "growth_of_its_distance_from_the_valence_band_meV_per_GPa": {"HSE06": -3, "DD-r²SCAN": -4, "r²SCAN": -1}, "growth_of_its_distance_from_the_conduction_band_meV_per_GPa": {"HSE06": 17, "DD-r²SCAN": 18, "r²SCAN": 16}}, {"transition": "(0/-2)", "notes": ["These charges' lowest forms are different centres, on unlike sites, along unlike axes or with their parts exchanged. So this level and its shifts hold only if the defect can move from one to the other."], "above_the_valence_band_eV": {"HSE06": 4.42, "DD-r²SCAN": 5.06, "r²SCAN": 3.73}, "growth_of_its_distance_from_the_valence_band_meV_per_GPa": {"HSE06": 17, "DD-r²SCAN": 17, "r²SCAN": 18}, "growth_of_its_distance_from_the_conduction_band_meV_per_GPa": {"HSE06": -4, "DD-r²SCAN": -3, "r²SCAN": -3}}], "agreement_of_the_methods": "Each of the defect's volumes and slopes has 3 methods. Of the 20 that aren't close to zero, they agree on every sign, and their range is a median 6% of the largest size. They agree on the order of the charges' volumes.", "series_in_HSE06": {"hydrostatic_pressure": {"volume_change_%": [-1.5, 0.0, 1.5], "pressure_GPa": [3.96, 0.0, -3.74], "band_gap_eV": [5.837, 5.784, 5.731], "charge_+1": {"change_in_formation_energy_meV": [-241, 0, 230], "the_same_at_the_conduction_band_meV": [-188, 0, 177], "mean_distance_from_P_to_its_4_nearest_N_Å": [1.651, 1.658, 1.665], "mean_distance_from_B_to_its_4_nearest_N_Å": [1.607, 1.618, 1.629]}, "charge_0": {"change_in_formation_energy_meV": [-254, 0, 244], "mean_distance_from_P_to_its_4_nearest_N_Å": [1.651, 1.658, 1.664], "mean_distance_from_B_to_its_4_nearest_N_Å": [1.611, 1.622, 1.634]}, "charge_-2": {"change_in_formation_energy_meV": [-125, 0, 105], "mean_distance_from_B_to_its_4_nearest_N_Å": [1.595, 1.605, 1.614], "mean_distance_from_P_to_its_3_nearest_N_Å": [1.746, 1.754, 1.762]}, "(+1/0)_between_different_centres_above_the_valence_band_eV": [0.291, 0.304, 0.318], "(0/-2)_between_different_centres_above_the_valence_band_eV": [4.489, 4.425, 4.355]}, "biaxial_strain_on_(0 0 1)": {"strain_%": [-2.0, -1.0, 0.0, 1.0, 2.0], "stress_GPa": [-12.24, -6.02, 0.0, 5.8, 11.34], "volume_change_per_unit_strain": 1.59, "band_gap_eV": [5.433, 5.61, 5.784, 5.918, 5.763], "rise_of_the_valence_top_beyond_its_mean_slope_meV": [2, 1, 0, 1, 4], "charge_+1": {"change_in_formation_energy_meV": [-381, -179, 0, 155, 212], "the_same_at_the_conduction_band_meV": [-732, -353, 0, 289, 191], "mean_distance_from_P_to_its_4_nearest_N_Å": [1.643, 1.651, 1.658, 1.666, 1.671], "mean_distance_from_B_to_its_4_nearest_N_Å": [1.594, 1.605, 1.618, 1.632, 1.755]}, "charge_0": {"change_in_formation_energy_meV": [-532, -261, 0, 250, 486], "mean_distance_from_P_to_its_4_nearest_N_Å": [1.643, 1.65, 1.658, 1.665, 1.672], "mean_distance_from_B_to_its_4_nearest_N_Å": [1.604, 1.613, 1.622, 1.631, 1.641]}, "charge_-2": {"change_in_formation_energy_meV": [-111, -35, 0, -6, -55], "mean_distance_from_B_to_its_4_nearest_N_Å": [1.586, 1.595, 1.605, 1.614, 1.624], "mean_distance_from_P_to_its_3_nearest_N_Å": [1.741, 1.748, 1.754, 1.76, 1.767]}, "(+1/0)_between_different_centres_above_the_valence_band_eV": [0.152, 0.222, 0.304, 0.399, 0.578], "(0/-2)_between_different_centres_above_the_valence_band_eV": [4.636, 4.538, 4.425, 4.297, 4.154]}, "uniaxial_stress_along_[1 0 0]_unless_another_is_named": {"strain_%": [-1.0, 0.0, 1.0], "stress_GPa": [-3.38, 0.0, 3.43], "volume_change_per_unit_strain": 0.46, "band_gap_eV": [5.732, 5.784, 5.831], "charge_+1": {"direction": ["[0 1 0]", null, "[1 0 0]"], "change_in_formation_energy_meV": [-58, 0, 43], "the_same_at_the_conduction_band_meV": [-109, 0, 90], "mean_distance_from_P_to_its_4_nearest_N_Å": [1.656, 1.658, 1.66], "mean_distance_from_B_to_its_4_nearest_N_Å": [1.613, 1.618, 1.621]}, "charge_0": {"direction": ["[0 1 0]", null, "[1 0 0]"], "change_in_formation_energy_meV": [-84, 0, 68], "mean_distance_from_P_to_its_4_nearest_N_Å": [1.656, 1.658, 1.659], "mean_distance_from_B_to_its_4_nearest_N_Å": [1.619, 1.622, 1.624]}, "charge_-2": {"direction": ["[1 0 0]", null, "[0 1 0]"], "change_in_formation_energy_meV": [-34, 0, -31], "mean_distance_from_B_to_its_4_nearest_N_Å": [1.602, 1.605, 1.607], "mean_distance_from_P_to_its_3_nearest_N_Å": [1.755, 1.754, 1.754]}, "(+1/0)_between_different_centres_above_the_valence_band_eV": [0.278, 0.304, 0.329], "(0/-2)_between_different_centres_above_the_valence_band_eV": [4.45, 4.425, 4.375]}}, "run_times": ["HSE06 relaxation and search for lower states of the perfect supercell, in the DFT code (168 atoms): 25 s on one H200.", "HSE06 relaxation and search for lower states, in the DFT code, 3 runs (168 atoms): 1,833 to 1,946 s each on 8 vCPUs (AMD EPYC 9755).", "HSE06 relaxations and searches for lower states under strain of the perfect supercell, in the DFT code, 4 runs (168 atoms): 36 to 72 s each on one H200.", "HSE06 relaxations and searches for lower states under strain, in the DFT code, 3 runs (168 atoms): 7,695 to 11,266 s each on 8 vCPUs (Intel Xeon).", "DD-r²SCAN relaxation and search for lower states of the perfect supercell, in the DFT code (168 atoms): 33 s on one H100.", "DD-r²SCAN relaxation and search for lower states, in the DFT code, 3 runs (168 atoms): 35 to 53 s each on one H100.", "r²SCAN relaxation and search for lower states of the perfect supercell, in the DFT code (168 atoms): 95 s on 8 vCPUs (AMD EPYC).", "r²SCAN relaxation and search for lower states, in the DFT code, 3 runs (168 atoms): 144 to 340 s each on 8 vCPUs (Intel Xeon)."]}